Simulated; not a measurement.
{"formula": "RbMo2PoO8", "space_group": "C2/c", "property": "magnetic ground state among collinear orders", "method": {"name": "r²SCAN", "program": "dft", "known_error": "On oxides and halides that come out as metals without a U in our tests, it told rightly whether a magnet has a net moment or is an antiferromagnet in 25 of 44, and gave moments to 32 of 38 that have no magnetic order."}, "notes": ["The moments are spins alone, and a site's is that within a sphere whose radius is about 0.4 of its atom's shortest bond.", "The values with spin–orbit coupling rest on a further run, with no atom moved and the spins started along c. All the others leave it out.", "The polarisation is averaged over about 0.1 eV.", "Nearly all the compounds of Po from which the hull is built are copies of like elements' compounds, so a missing competing phase is likelier than usual.", "Without a U, r²SCAN can turn an insulating oxide or halide with moments into a metal.", "r²SCAN can give a metal moments that are too large, or that the real one lacks, and can choose the wrong order."], "caution": "Some of these results are doubtful; see the notes after them.", "structure": {"cell": {"a": 10.539, "b": 10.45, "c": 7.741, "beta": 130.52}, "sites": [["Rb", "4e", 0, 0.1924, 0.25], ["Mo", "8f", 0.1903, 0.5002, 0.2329], ["Po", "4e", 0, 0.7844, 0.25], ["O", "8f", 0.0206, 0.3922, 0.9644], ["O", "8f", 0.121, 0.0714, 0.6987], ["O", "8f", 0.1872, 0.4237, 0.429], ["O", "8f", 0.2202, 0.1582, 0.1202]], "relaxed_in": "r²SCAN", "starting_structure": "a guess, made by putting other elements into another crystal's structure, with its cell estimated from like compounds, by learned potentials and a fit to DFT's volumes"}, "values": {"magnetic_order": "ferromagnetic", "kind_of_order_is_decided_in_this_method": true, "net_moment_μB_per_formula_unit": 1.0, "magnetisation_T": 0.072, "site_moments_μB": {"Mo": 0.2, "Po": 0.04}, "spin_polarisation_at_fermi_level_percent": 95, "whole_band_gap_of_the_insulating_spin_eV": 2.75, "with_spin_orbit": {"sizes_of_spin_moments_μB": {"Mo": 0.04}, "net_spin_moment_μB_per_formula_unit": 0.22}, "without_it_on_the_same_k_points": {"sizes_of_spin_moments_μB": {"Mo": 0.2}, "net_spin_moment_μB_per_formula_unit": 1.0}, "list_of_orders": [{"order": "parallel spins", "energy_meV_per_magnetic_atom": 0}, {"order": "spins opposed in all of the Mo–Mo pairs at 3.87 Å", "energy_meV_per_magnetic_atom": 16.4}, {"order": "no moments", "energy_meV_per_magnetic_atom": 25}]}, "ground_state": {"method": "r²SCAN", "program": "dft", "energy_above_hull_meV_per_atom": 64}, "notes_on_the_results": {"notes": ["By their coarse meshes of k-points, the list's energies can be several meV off.", "This is the lowest state found from ten collinear starts. The list's distances and energies, per Mo, are from rougher runs with fewer k-points, on the structure relaxed from parallel spins. With the two compared states relaxed and with the full k-points, the best other state lies 14.6 meV per Mo higher.", "The ground state's Fermi level lies about 0.5 eV above a gap of about 2.1 eV, with 2 electrons between them for every 24 atoms. It is a half-metal, with its gap in the minority spin.", "Spin–orbit coupling takes the ground state's density of states at the Fermi level from 0.19 to 0.30 per eV per atom."]}}